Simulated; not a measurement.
{"reaction": "Al(CH3)3 + CH3CH2OH → Al(CH3CH2O)(CH3)2 + CH4", "what": "Protolysis in the gas: the CH3CH2O of CH3CH2OH takes the place of CH3 on Al, and that leaves with its H.", "about": "One reaction of two uncharged molecules in the gas. The first is a precursor for atomic layer or chemical vapour deposition, a fragment of one or the product of its earlier exchanges, and the other a co-reactant, etchant, by-product or radical that it may meet. Such reactions run where doses overlap, and are only analogues of those on a surface. The reaction was listed by rule, so the same pair may react faster in another way, and its molecules may never have been made. Each is taken as a monomer, though some, such as BH3 and many of Al's, dimerise. Formulas show which atoms are joined, and no multiple bonds.", "method": {"program": "PySCF 2.15.1, in Gaussian basis sets with density fitting. Elements beyond Kr have scalar-relativistic core potentials, and lighter ones no relativity.", "search": "The learned potential OrbMol-v2 searched each molecule's shapes, conformers and spins. It sought the path from random guesses with the bonds half made, and by drawing the free molecules together, and followed each saddle down on both sides. Isomers of one complex are taken to interconvert freely.", "structures": "The lowest few forms of each molecule and the lowest path's saddles were relaxed in ωB97X-D3(BJ), in def2-TZVP with def2-SVP on C and H. So were that path's intermediates, and the reactants' complex and the deepest one where the potential binds them by over 34 kJ/mol, in one whole spin. That functional also gave the harmonic vibrations (by finite differences), the dipoles, the Mayer bond orders and the Hirshfeld charges, whose free atoms are spherical, spin-restricted Hartree–Fock ones.", "energies": "Single points on those structures in def2-TZVPD, with no counterpoise correction. ωB97M-V is the main method, and each molecule has the spin that is lowest in it. Open shells are unrestricted, and so is a singlet saddle, pair's complex or molecule with a partly filled d shell, where ωB97X-D3(BJ) finds that lower. Those states were tested for stability only in that functional, from which the others start. The d⁰ molecules of Cr, Ru and Os were tested too, unless a doubt says otherwise, but are taken as open shells only where all four functionals prefer that by 8 kJ/mol or more, since exact exchange favours it. Other singlet molecules are restricted and untested. r²SCAN has no exact exchange, and usually puts barriers too low. Spin–orbit coupling is left out, but for the levels of free O, OH and halogen atoms, which are from separate first-order PBE0 runs in our DFT code.", "CCSD(T)": "On restricted Hartree–Fock orbitals with a frozen core, in def2-TZVPP, plus MP2's change on going to def2-QZVPP. It isn't extrapolated to a complete basis. Transition metals' outer s and p shells, and the d shells of Ga to Br and In to I, are correlated in these valence bases with no counterpoise correction, which overbinds their saddles and complexes (by up to 26 kJ/mol, or 39%, in a few tests in MP2).", "thermal_terms": "Ideal gases at 1 bar, of rigid rotors with unscaled harmonic vibrations, each in one conformer. The entropy of modes under about 100 cm⁻¹ is damped by Grimme's formula. All the methods share these terms.", "rates": "Transition-state theory from the free reactants over each saddle, with Eckart's tunnelling. That is in series with their meeting, as hard spheres 5 Å across, and with the products' parting, by detailed balance with such a meeting (or for a single product, with its falling apart at kT/h). They're forward rates, in the limit of high pressure, with any complex in a steady state. An error of 10 kJ/mol changes one eightfold at 300 °C. The shared entropies' error can be tenfold too, and isn't in the spread."}, "known_errors": ["Against measurements on small molecules, ωB97M-V missed three of our five marks. Its reaction enthalpies are off by 7 kJ/mol on average (8%) in 27 cases with no transition metal, which passed, and by 20 (24%) in 14 with one, which missed. Its 16 rates of abstraction are off threefold on average, which passed. Its 12 other rates are off twentyfold, and their changes between like cases by 106%, which missed. The worst are its only two of transition metals: Ti(NMe2)4 with NH3 is ten million times too slow, for no known reason, and Fe(CO)4 with H2, which changes spin, 20,000 times too fast. Its 20 activation energies are off by 7 kJ/mol (42%), which missed. In that order CCSD(T), which lacks that Ti case, is off by 6%, 16%, elevenfold, eightfold and 21%. Four more cases have no calculated rate. Nearly all the rates are of silanes and germanes, and none is of Mo, W, Ru, Rh or Ir, nor of an exchange between centres, a silylation, an addition to an oxo or a transfer of O.", "In 47 random cases with a rate, most of them small, a separate search from other random starts gave one over ten times higher in 1 (2%), by 300,000 times, and over ten times lower in 2.", "DFT refines only the potential's lowest saddle for a stage, unless that fails. "], "molecules": {"Al(CH3)3": {"spin": "singlet", "reacting_bonds": ["Al–C 1.96 Å, order 1.05"], "dipole_D": 0.01, "symmetry_number": 6}, "CH3CH2OH": {"spin": "singlet", "reacting_bonds": ["H–O 0.96 Å, order 0.98"], "dipole_D": 1.66, "symmetry_number": 1}, "Al(CH3CH2O)(CH3)2": {"spin": "singlet", "reacting_bonds": ["Al–O 1.70 Å, order 1.14"], "charges_e": ["Al +0.61"], "dipole_D": 1.03, "symmetry_number": 1}, "CH4": {"spin": "singlet", "reacting_bonds": ["H–C 1.10 Å, order 1.00"], "dipole_D": 0.0, "symmetry_number": 12}}, "reaction_enthalpy_at_298_K_kJ_mol": {"ωB97M-V": -146.2, "PW6B95-D3(BJ)": -148.4, "PBE0-D3(BJ)": -140.6, "r²SCAN-D4": -150.5, "CCSD(T)": -148.6, "range": "9.9 kJ/mol, 7% of their mean size", "signs": "agree"}, "of_which_zero_point_kJ_mol": 1.6, "reaction_entropy_at_298_K_J_mol_K": -20.8, "ωB97M-V_reaction_free_energy_at_1_bar_kJ_mol": {"100 °C": -138.1, "200 °C": -135.4, "300 °C": -132.5, "400 °C": -129.5}, "paths": [{"whole_spin": "singlet", "tries": 176, "path": "The lowest found. A lower one may exist.", "stages": [{"saddle_between": "the reactants' complex and the products' complex, by descents on the potential, whose saddle is like this one", "imaginary_mode_cm-1": "1268i", "enthalpy_over_the_free_reactants_at_298_K_kJ_mol": {"ωB97M-V": -23.2, "PW6B95-D3(BJ)": -22.5, "PBE0-D3(BJ)": -31.1, "r²SCAN-D4": -41.5, "CCSD(T)": -21.6, "range": "19.9 kJ/mol, 71% of their mean size", "signs": "agree"}, "of_which_zero_point_kJ_mol": -1.7, "entropy_at_298_K_J_mol_K": -171.7, "parting": ["Al–C 2.14 Å, order 0.66", "H–O 1.19 Å, order 0.47"], "forming": ["Al–O 1.88 Å, order 0.60", "H–C 1.48 Å, order 0.38"], "other_bonds_between_the_two": ["Al–H 1.80 Å, order 0.14"], "charge_on_the_first_reactants_atoms_e": -0.04, "structure_Å": "Al 0.00 0.00 0.00; C 1.15 1.57 -0.20; H 1.08 2.04 -1.19; H 0.91 2.35 0.55; H 2.21 1.30 -0.04; C 0.39 -1.38 -1.59; H -0.05 -2.38 -1.63; H 1.36 -1.50 -1.06; H 0.67 -1.06 -2.61; C -0.22 -0.95 1.69; H 0.74 -1.31 2.09; H -0.65 -0.29 2.47; H -0.89 -1.81 1.59; C -2.44 2.42 -0.79; H -2.78 3.29 -1.38; H -1.61 2.75 -0.15; H -3.27 2.10 -0.15; C -2.01 1.29 -1.71; H -2.84 0.99 -2.37; H -1.17 1.62 -2.35; O -1.62 0.15 -0.94; H -0.86 -0.59 -1.47"}], "lowest_complexes_found": [{"what": "the reactants' complex", "enthalpy_over_the_free_reactants_at_298_K_kJ_mol": {"ωB97M-V": -83.2, "PW6B95-D3(BJ)": -80.4, "PBE0-D3(BJ)": -80.3, "r²SCAN-D4": -84.5, "range": "4.2 kJ/mol, 5% of their mean size", "signs": "agree"}, "entropy_at_298_K_J_mol_K": -160.4, "parting": ["Al–C 1.98 Å, order 1.02", "H–O 0.97 Å, order 0.94"], "forming": ["Al–O 2.01 Å, order 0.41", "H–C 2.90 Å, order 0.00"], "charge_on_the_first_reactants_atoms_e": -0.3}]}], "rates": {"°C": [100, 200, 300, 400], "log10_rate_constant_cm3_per_molecule_and_s": {"ωB97M-V": [-12.1, -12.6, -12.9, -13.1], "PW6B95-D3(BJ)": [-12.2, -12.7, -13.0, -13.1], "PBE0-D3(BJ)": [-11.0, -11.8, -12.2, -12.5], "r²SCAN-D4": [-9.8, -10.6, -11.2, -11.7], "CCSD(T)": [-12.4, -12.8, -13.1, -13.2], "range": [2.6, 2.2, 1.9, 1.5]}, "ωB97M-V_log10_chance_per_collision": [-2.8, -3.3, -3.6, -3.8], "ωB97M-V_limited_at_300_°C_by": "a saddle", "ωB97M-V_tunnelling_factor_at_the_highest_saddle": [1.0, 1.0, 1.0, 1.0]}, "doubts": ["Some of these results are doubtful; see the notes after them."], "notes_on_the_results": {"doubts": ["Its highest saddle lies below the free reactants in electronic energy, where transition-state theory overstates the rate. No barrier was sought on the way into the complex before it."]}, "run_times": ["search over shapes, conformers and spins, with the learned potential OrbMol-v2, 4 runs (5 to 17 atoms): 9 to 50 s each on 4 vCPUs (AMD EPYC, Intel Xeon).", "ωB97X-D3(BJ) relaxations and vibrations, and single points in four functionals, in PySCF, 3 runs (5 to 13 atoms): 15 to 320 s each on 4 vCPUs (AMD EPYC, Intel Xeon).", "ωB97X-D3(BJ) relaxations and vibrations, and single points in four functionals, in PySCF (17 atoms): 395 s on 8 vCPUs (AMD EPYC).", "search for a reaction's path, with the learned potential OrbMol-v2, 2 runs (22 atoms): 783 to 797 s each on 16 vCPUs (AMD EPYC).", "ωB97X-D3(BJ) saddle search and vibrations, and single points in four functionals, in PySCF (22 atoms): 736 s on 8 vCPUs (AMD EPYC).", "ωB97X-D3(BJ) relaxation of a complex, its vibrations, and single points in four functionals, in PySCF (22 atoms): 735 s on 8 vCPUs (AMD EPYC).", "CCSD(T) in a triple-zeta basis, and MP2 in that and a quadruple-zeta one, in PySCF (22 atoms): 2,361 s on 32 vCPUs (AMD EPYC).", "CCSD(T) in a triple-zeta basis, and MP2 in that and a quadruple-zeta one, in PySCF (13 atoms): 398 s on 8 vCPUs (AMD EPYC).", "CCSD(T) in a triple-zeta basis, and MP2 in that and a quadruple-zeta one, in PySCF, 2 runs (5 to 9 atoms): 7 to 73 s each on 4 vCPUs (AMD EPYC, Intel Xeon).", "CCSD(T) in a triple-zeta basis, and MP2 in that and a quadruple-zeta one, in PySCF (17 atoms): 920 s on 16 vCPUs (AMD EPYC)."]}